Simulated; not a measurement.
{"subject": "Diffusion of S in place of Si, with one Si vacancy, along the (211) twin boundary of WSi2 (C11b)", "series": ["Vacancies, alone or with a guest, diffusing along the (211) twin boundary of WSi2 (C11b), in which the moving element changes", "Diffusion of S in place of Si, with one Si vacancy, along grain boundaries of WSi2 (C11b), in which the boundary changes"], "method": "Plane-wave PAW r²SCAN, at a cutoff of 330 eV, with no spin–orbit coupling, zero-point energy, tunnelling or entropy. The periodic cell has 162 sites and one defect, 8.4 Å from its images. Its size is fixed, as are the atoms at its second boundary, 12.9 Å away. The perfect crystal's cell has 81 sites, and meshes that are about as dense. The perfect crystal's lowest form was also relaxed in r²SCAN in a cell of 432 sites. That changes its lowest energy by -0.25 eV in r²SCAN, -0.20 eV in PBEsol and -0.20 eV in RPBE, and the segregation energies count from there. The perfect crystal's barriers are still the smaller cell's. A learned potential proposed the defect's forms and the hops between them, some of several atoms at once, within about 4.5 Å of the boundary. An optimiser of ours then relaxed on r²SCAN's forces the forms that might be lowest, and the forms and saddles of the lowest routes, aiming at 0.03 eV/Å, on 4 k-points and with a Gaussian smearing of 0.25 eV. Those runs had no spin. It passed by those of the host's hops that the potential, corrected by the case's DFT results, put about 0.3 eV or more under their route's top. Hops in which atoms pass from site to site in a ring round the cell, or that take an antisite about half its width from the rest of the defect, were left out. Each relaxed hop was traced from end to end, in steps that move no atom by more than about 1 Å, so a short one may have no points but its ends and its top. No frequencies were calculated. Each energy is a single point on 27 k-points, with a search for lower electronic states, extrapolated from a smearing of 0.15 eV. There the program solves a few k-points and interpolates to the rest, and the search's trials take a coarser mesh. The other methods are such single points on r²SCAN's deciding structures, on 27 k-points, scaled to their own volume of WSi2: PBEsol (330 eV, lengths × 0.9988) and RPBE (330 eV, lengths × 1.011). Lengths, charges and moments are r²SCAN's. A route is a chain of hops that carries S on without end, at least partly along the named direction, and its migration barrier is its highest point over that defect's lowest form. A guest and its vacancy or extra atom travel together, within about half the cell's width, so routes on which they part are left out. Of the host's atoms only Si was sent from site to site, so forms and routes with antisites weren't sought, though any that turned up count. They could raise or lower the barrier. Each migration barrier counts from the lowest state in its own cell, so where the boundary binds the mover it can have a higher one than the crystal and still carry more.", "known_errors": "In random cases without a gap, a second search, twice as hard and on another potential, changed the easiest direction's value by 0.03 eV on average (2% of the mean value), and by over 0.1 eV in 4 of 32, and the other direction's by 0.02 eV on average (1% of the mean value), and by over 0.1 eV in 3 of 32. In tests, mostly of metals' grain boundaries, a new search in a cell of about twice the area changed the easiest direction's value by 0.15 eV on average (8% of the mean value), and by over 0.1 eV in 7 of 12, and the other direction's by 0.13 eV on average (6% of the mean value), and by over 0.1 eV in 3 of 11. One ordered boundary or interface at 0 K isn't a real one, which is more disordered and has many routes. In MoSi2 and WSi2 a defect's energy can converge slowly with the cell's size. So a weak binding's sign may differ at a lower coverage. ", "lab_check": "Too few measurements could be compared to pass or fail our migration barriers in conducting compounds. The mean error of r²SCAN was 1.56 eV for 3 loosely measured activation energies of guests in films of TiN (205% of their size, with all of ours too high). Such measurements disagree widely, and a film may have open gaps between its grains.", "clean_boundary": {"method": "r²SCAN", "crystal": "C11b", "disorientation_deg": 42.16, "energy_J_m2": 1.596, "excess_volume_A": 0.22, "work_of_separation_J_m2": 3.33, "roomiest_hole_radius_A": 2.23, "roomiest_hole_radius_in_the_bulk_A": 1.74, "repeat_in_coincidence_cells": 1, "found_by": "A search of 1,173 trials on interatomic potentials, ranked by the learned PET-MAD, varied the grains' slide, the boundary's number of atoms and its repeat, at the crystal's composition. r²SCAN relaxed the lowest candidates, and this is the lowest of those that ended soundly, or the simplest that ties with it."}, "in_the_perfect_crystal": [{"defect": "S in place of Si, with one Si vacancy", "searched": {"PET-MAD": {"starts": 42, "forms": 12, "paths": 23}, "r²SCAN": {"forms": 3, "paths": 2, "further_tops_looked_at": 1}}, "forms": [{"form": "A", "S": {"neighbours_A": {"W": [2.46, 2.46, 2.47, 2.47]}, "next_atom_beyond_those_A": 2.88, "Voronoi_volume_A3": 15.8, "from_the_nearest_Si_site_A": 0.39, "Bader_charge_e": -0.94}, "emptiest_Si_site_before_it_was_emptied": {"neighbours_A": {"Si": [2.58, 2.63, 2.63, 2.63, 2.63, 3.21, 3.21, 3.21, 3.21], "W": [2.61, 2.61, 2.61, 2.61, 2.61]}, "next_atom_beyond_those_A": 4.12, "Voronoi_volume_A3": 13.4}, "nearest_atom_to_that_site_now_A": 2.19, "S_to_that_A": 2.19, "over_the_lowest_form_eV": {"r²SCAN": 0.0}}, {"form": "B", "S": {"neighbours_A": {"W": [2.42, 2.58, 2.58, 2.58, 2.86], "Si": [2.65, 2.65, 2.7, 2.86, 3.03, 3.03]}, "next_atom_beyond_those_A": 3.38, "Voronoi_volume_A3": 15.2, "from_the_nearest_Si_site_A": 0.24, "Bader_charge_e": -0.89}, "emptiest_Si_site_before_it_was_emptied": {"neighbours_A": {"Si": [2.58, 2.63, 2.63, 2.63, 2.63, 3.21, 3.21, 3.21, 3.21], "W": [2.61, 2.61, 2.61, 2.61, 2.61]}, "next_atom_beyond_those_A": 4.12, "Voronoi_volume_A3": 13.4}, "nearest_atom_to_that_site_now_A": 2.41, "S_to_that_A": 2.41, "over_the_lowest_form_eV": {"r²SCAN": 0.41}}, {"form": "C", "S": {"neighbours_A": {"W": [2.52, 2.52, 2.56, 2.56, 2.66], "Si": [2.61, 2.68, 2.68, 2.76, 2.76]}, "next_atom_beyond_those_A": 3.23, "Voronoi_volume_A3": 13.8, "from_the_nearest_Si_site_A": 0.09, "Bader_charge_e": -0.95}, "emptiest_Si_site_before_it_was_emptied": {"neighbours_A": {"Si": [2.58, 2.63, 2.63, 2.63, 2.63, 3.21, 3.21, 3.21, 3.21], "W": [2.61, 2.61, 2.61, 2.61, 2.61]}, "next_atom_beyond_those_A": 4.12, "Voronoi_volume_A3": 13.4}, "nearest_atom_to_that_site_now_A": 2.43, "S_to_that_A": 3.16, "over_the_lowest_form_eV": {"r²SCAN": 0.57}}], "main_hops": [{"hop": 1, "between_forms": ["B", "B"], "atoms_that_move_A": [["S", 2.19]], "S_at_the_top": {"neighbours_A": {"Si": [2.35, 2.36], "W": [2.37, 2.37]}, "next_atom_beyond_those_A": 2.74, "Voronoi_volume_A3": 16.3, "Bader_charge_e": -1.08}, "top_over_its_two_ends_eV": {"r²SCAN": [0.72, 0.72]}, "top_over_the_lowest_form_eV": {"r²SCAN": 1.13}}, {"hop": 2, "between_forms": ["B", "C"], "atoms_that_move_A": [["Si", 2.45]], "Si_at_the_top": {"neighbours_A": {"Si": [2.35, 2.37], "W": [2.38, 2.4]}, "next_atom_beyond_those_A": 2.83, "Voronoi_volume_A3": 16.4, "Bader_charge_e": 0.05}, "top_over_its_two_ends_eV": {"r²SCAN": [0.87, 0.71]}, "top_over_the_lowest_form_eV": {"r²SCAN": 1.28}}], "lowest_route_in_any_direction": {"hops_in_a_repeat": 10, "repeat_A": 4.54, "highest_hop": 2, "migration_barrier_eV": {"r²SCAN": 1.28, "PBEsol": 1.22, "RPBE": 1.17}}}], "at_the_boundary": [{"defect": "S in place of Si, with one Si vacancy", "searched": {"PET-MAD": {"starts": 169, "forms": 153, "paths": 259}, "r²SCAN": {"forms": 28, "paths": 24, "further_tops_looked_at": 17}}, "forms": [{"form": "A", "S": {"height_A": 0.16, "neighbours_A": {"Si": [2.11], "W": [2.36, 2.49, 2.55]}, "next_atom_beyond_those_A": 3.17, "Voronoi_volume_A3": 17.9, "from_the_nearest_Si_site_A": 1.04, "Bader_charge_e": -1.22}, "emptiest_Si_site_before_it_was_emptied": {"height_A": 1.21, "neighbours_A": {"Si": [2.43, 2.51, 2.62, 2.67, 2.73], "W": [2.48, 2.6, 2.61, 2.67]}, "next_atom_beyond_those_A": 3.06, "Voronoi_volume_A3": 13.9}, "nearest_atom_to_that_site_now_A": 1.74, "S_to_that_A": 1.74, "over_the_lowest_form_eV": {"r²SCAN": 0.0}}, {"form": "B", "S": {"height_A": 1.14, "neighbours_A": {"Si": [2.33, 2.62, 2.73, 2.82, 2.83], "W": [2.45, 2.53, 2.56, 2.64]}, "next_atom_beyond_those_A": 3.1, "Voronoi_volume_A3": 14.1, "from_the_nearest_Si_site_A": 0.1, "Bader_charge_e": -1.11}, "emptiest_Si_site_before_it_was_emptied": {"height_A": 0.0, "neighbours_A": {"Si": [2.4, 2.4, 2.57, 2.78, 2.78], "W": [2.47, 2.48, 2.48, 2.5]}, "next_atom_beyond_those_A": 3.38, "Voronoi_volume_A3": 13.2}, "nearest_atom_to_that_site_now_A": 2.18, "S_to_that_A": 3.39, "over_the_lowest_form_eV": {"r²SCAN": 0.8}}, {"form": "C", "S": {"height_A": 2.28, "neighbours_A": {"W": [2.51, 2.58, 2.6, 2.65, 2.68], "Si": [2.61, 2.63, 2.76, 2.83, 3.08, 3.16]}, "next_atom_beyond_those_A": 3.26, "Voronoi_volume_A3": 14.8, "from_the_nearest_Si_site_A": 0.18, "Bader_charge_e": -0.93}, "emptiest_Si_site_before_it_was_emptied": {"height_A": 0.0, "neighbours_A": {"Si": [2.4, 2.4, 2.57, 2.78, 2.78], "W": [2.47, 2.48, 2.48, 2.5]}, "next_atom_beyond_those_A": 3.38, "Voronoi_volume_A3": 13.2}, "nearest_atom_to_that_site_now_A": 2.18, "S_to_that_A": 2.61, "over_the_lowest_form_eV": {"r²SCAN": 1.02}}, {"form": "D", "S": {"height_A": 1.73, "neighbours_A": {"Si": [2.19, 2.6], "W": [2.52, 2.56, 2.57, 2.63]}, "next_atom_beyond_those_A": 3.1, "Voronoi_volume_A3": 16.9, "from_the_nearest_Si_site_A": 1.66, "Bader_charge_e": -1.23}, "emptiest_Si_site_before_it_was_emptied": {"height_A": 1.21, "neighbours_A": {"Si": [2.43, 2.51, 2.62, 2.67, 2.73], "W": [2.48, 2.6, 2.61, 2.67]}, "next_atom_beyond_those_A": 3.06, "Voronoi_volume_A3": 13.9}, "nearest_atom_to_that_site_now_A": 1.66, "S_to_that_A": 1.66, "over_the_lowest_form_eV": {"r²SCAN": 1.07}}, {"form": "E", "S": {"height_A": 2.42, "neighbours_A": {"W": [2.49, 2.57, 2.59, 2.66, 2.67], "Si": [2.6, 2.65, 2.78, 2.79, 2.86, 3.1]}, "next_atom_beyond_those_A": 3.19, "Voronoi_volume_A3": 14.4, "from_the_nearest_Si_site_A": 0.12, "Bader_charge_e": -0.92}, "emptiest_Si_site_before_it_was_emptied": {"height_A": 1.21, "neighbours_A": {"Si": [2.43, 2.51, 2.62, 2.67, 2.73], "W": [2.48, 2.6, 2.61, 2.67]}, "next_atom_beyond_those_A": 3.06, "Voronoi_volume_A3": 13.9}, "nearest_atom_to_that_site_now_A": 2.32, "S_to_that_A": 3.0, "over_the_lowest_form_eV": {"r²SCAN": 1.25}}, {"form": "F", "S": {"height_A": 0.14, "neighbours_A": {"Si": [2.28, 2.32, 2.45], "W": [2.34, 2.41, 2.69]}, "next_atom_beyond_those_A": 3.05, "Voronoi_volume_A3": 15.2, "from_the_nearest_Si_site_A": 1.42, "Bader_charge_e": -1.29}, "emptiest_Si_site_before_it_was_emptied": {"height_A": 1.21, "neighbours_A": {"Si": [2.43, 2.51, 2.62, 2.67, 2.73], "W": [2.48, 2.6, 2.61, 2.67]}, "next_atom_beyond_those_A": 3.06, "Voronoi_volume_A3": 13.9}, "nearest_atom_to_that_site_now_A": 2.06, "S_to_that_A": 2.06, "over_the_lowest_form_eV": {"r²SCAN": 1.53}}, {"form": "G", "S": {"height_A": 2.34, "neighbours_A": {"W": [2.53, 2.54, 2.59, 2.62, 2.71], "Si": [2.64, 2.69, 2.73, 2.74, 2.81, 3.03]}, "next_atom_beyond_those_A": 3.28, "Voronoi_volume_A3": 14.6, "from_the_nearest_Si_site_A": 0.11, "Bader_charge_e": -0.9}, "emptiest_Si_site_before_it_was_emptied": {"height_A": 0.0, "neighbours_A": {"Si": [2.57, 2.67, 2.67, 2.73, 2.73], "W": [2.63, 2.63, 2.7, 2.75]}, "next_atom_beyond_those_A": 3.18, "Voronoi_volume_A3": 15.3}, "nearest_atom_to_that_site_now_A": 2.4, "S_to_that_A": 3.11, "over_the_lowest_form_eV": {"r²SCAN": 1.55}}, {"form": "H", "S": {"height_A": 2.09, "neighbours_A": {"W": [2.37, 2.39, 2.45, 2.5], "Si": [2.68]}, "next_atom_beyond_those_A": 2.97, "Voronoi_volume_A3": 16.3, "from_the_nearest_Si_site_A": 0.62, "Bader_charge_e": -0.96}, "emptiest_Si_site_before_it_was_emptied": {"height_A": 2.45, "neighbours_A": {"Si": [2.58, 2.59, 2.64, 2.66, 2.78, 3.09, 3.18, 3.2, 3.24], "W": [2.58, 2.61, 2.62, 2.63, 2.74]}, "next_atom_beyond_those_A": 4.09, "Voronoi_volume_A3": 13.9}, "nearest_atom_to_that_site_now_A": 1.96, "S_to_that_A": 1.96, "over_the_lowest_form_eV": {"r²SCAN": 1.61}}, {"form": "I", "S": {"height_A": 2.04, "neighbours_A": {"W": [2.43, 2.46, 2.52, 2.56, 2.92], "Si": [2.61, 2.82, 2.82, 2.86, 3.03]}, "next_atom_beyond_those_A": 3.24, "Voronoi_volume_A3": 14.8, "from_the_nearest_Si_site_A": 0.33, "Bader_charge_e": -0.97}, "emptiest_Si_site_before_it_was_emptied": {"height_A": 0.0, "neighbours_A": {"Si": [2.4, 2.4, 2.57, 2.78, 2.78], "W": [2.47, 2.48, 2.48, 2.5]}, "next_atom_beyond_those_A": 3.38, "Voronoi_volume_A3": 13.2}, "nearest_atom_to_that_site_now_A": 1.68, "S_to_that_A": 3.59, "host_atoms_well_off_their_sites": 1, "over_the_lowest_form_eV": {"r²SCAN": 2.13}}], "main_hops": [{"hop": 1, "between_forms": ["D", "E"], "atoms_that_move_A": [["S", 1.61]], "S_at_the_top": {"height_A": 2.11, "neighbours_A": {"Si": [2.34], "W": [2.4, 2.44, 2.52]}, "next_atom_beyond_those_A": 2.79, "Voronoi_volume_A3": 15.6, "Bader_charge_e": -0.98}, "top_over_its_two_ends_eV": {"r²SCAN": [0.67, 0.49]}, "top_over_the_lowest_form_eV": {"r²SCAN": 1.74}}, {"hop": 2, "between_forms": ["one that isn't listed", "one that isn't listed"], "atoms_that_move_A": [["Si", 2.54]], "Si_at_the_top": {"height_A": 2.56, "neighbours_A": {"Si": [2.34, 2.47], "W": [2.37, 2.47, 2.63], "S": [2.5]}, "next_atom_beyond_those_A": 3.01, "Voronoi_volume_A3": 16.1, "Bader_charge_e": 0.1}, "top_over_the_lowest_form_eV": {"r²SCAN": 1.99}}, {"hop": 3, "between_forms": ["C", "G"], "atoms_that_move_A": [["Si", 2.32]], "Si_at_the_top": {"height_A": 0.57, "neighbours_A": {"Si": [2.35, 2.48], "W": [2.39, 2.44, 2.7]}, "next_atom_beyond_those_A": 3.1, "Voronoi_volume_A3": 17.1, "Bader_charge_e": 0.05}, "top_over_its_two_ends_eV": {"r²SCAN": [0.99, 0.46]}, "top_over_the_lowest_form_eV": {"r²SCAN": 2.01}}, {"hop": 4, "between_forms": ["B", "F"], "atoms_that_move_A": [["S", 2.06]], "S_at_the_top": {"height_A": 0.68, "neighbours_A": {"Si": [2.23, 2.26], "W": [2.32]}, "next_atom_beyond_those_A": 2.6, "Voronoi_volume_A3": 15.5, "Bader_charge_e": -1.21}, "top_over_its_two_ends_eV": {"r²SCAN": [1.22, 0.49]}, "top_over_the_lowest_form_eV": {"r²SCAN": 2.02}}, {"hop": 5, "between_forms": ["one that isn't listed", "E"], "atoms_that_move_A": [["Si", 2.17]], "Si_at_the_top": {"height_A": 0.28, "neighbours_A": {"Si": [2.41, 2.59, 2.8, 3.08], "W": [2.64, 2.66, 2.87, 2.91]}, "next_atom_beyond_those_A": 3.17, "Voronoi_volume_A3": 17.5, "Bader_charge_e": -0.06}, "top_over_the_lowest_form_eV": {"r²SCAN": 2.02}}, {"hop": 6, "between_forms": ["one that isn't listed", "one that isn't listed"], "atoms_that_move_A": [["Si", 2.22]], "Si_at_the_top": {"height_A": 0.75, "neighbours_A": {"Si": [2.3], "W": [2.42, 2.52, 2.54]}, "next_atom_beyond_those_A": 2.98, "Voronoi_volume_A3": 17.8, "Bader_charge_e": -0.22}, "top_over_the_lowest_form_eV": {"r²SCAN": 2.22}}, {"hop": 7, "between_forms": ["H", "I"], "atoms_that_move_A": [["Si", 1.58]], "Si_at_the_top": {"height_A": 0.82, "neighbours_A": {"Si": [2.21, 2.35], "W": [2.46, 2.53, 2.55]}, "next_atom_beyond_those_A": 2.89, "Voronoi_volume_A3": 15.7}, "top_over_its_two_ends_eV": {"r²SCAN": [0.77, 0.25]}, "top_over_the_lowest_form_eV": {"r²SCAN": 2.38}}], "lowest_route_along_[1-20]": {"hops_in_a_repeat": 16, "repeat_A": {"[1-20]": 7.18, "[21-5]": 0.0}, "highest_hop": 5, "migration_barrier_eV": {"r²SCAN": 2.02, "PBEsol": 1.58, "RPBE": 1.79}}, "lowest_route_along_[21-5]": {"hops_in_a_repeat": 19, "repeat_A": {"[1-20]": 5.03, "[21-5]": 3.97}, "highest_hop": 7, "migration_barrier_eV": {"r²SCAN": 2.38, "PBEsol": 1.99, "RPBE": 2.06}}}], "result": {"in the perfect crystal": {"migration_barrier_eV": {"r²SCAN": 1.28, "PBEsol": 1.22, "RPBE": 1.17}}, "along [1-20]": {"migration_barrier_eV": {"r²SCAN": 2.02, "PBEsol": 1.58, "RPBE": 1.79}}, "along [21-5]": {"migration_barrier_eV": {"r²SCAN": 2.38, "PBEsol": 1.99, "RPBE": 2.06}}, "segregation_energy_eV_negative_if_bound": {"r²SCAN": -1.47, "PBEsol": -1.14, "RPBE": -1.25}, "easiest_direction_less_the_perfect_crystal_eV": {"r²SCAN": 0.74, "PBEsol": 0.36, "RPBE": 0.63}, "agreement": "The methods agree on the sign. In r²SCAN, PBEsol and RPBE the migration barrier is higher along the boundary. They span 0.38 eV, or 51% of the largest.", "log10_rates": {"about": "The common logarithm of (kT/h) exp(−E/kT), per second, with that migration barrier as E. The prefactor is assumed, and entropies and correlation are left out, so it may be off by a few powers of ten. It's for a defect that is already there.", "at_100_C": {"easiest direction": {"r²SCAN": -14.4, "PBEsol": -8.4, "RPBE": -11.3, "spread": 6.0}, "perfect crystal": {"r²SCAN": -4.4, "PBEsol": -3.6, "RPBE": -2.9, "spread": 1.5}}, "at_400_C": {"easiest direction": {"r²SCAN": -2.0, "PBEsol": 1.3, "RPBE": -0.3, "spread": 3.3}, "perfect crystal": {"r²SCAN": 3.6, "PBEsol": 4.0, "RPBE": 4.4, "spread": 0.8}}}}, "structures": {"of": "S in place of Si, with one Si vacancy, at the boundary, relaxed in r²SCAN", "cell_A": [[9.3358, 3.9674, 0.0], [-2.8725, 7.9348, 0.0], [0.0, 0.0, 25.8618]], "boundary_at_z_A": 12.93, "symbols": "W W W W W W W W W Si Si Si Si Si Si Si Si Si Si Si Si Si Si Si Si Si Si W W W W W W W W W W W W W W W W W W W W W W W W W W W W W W W W W W W W W W W W W W W W W Si Si Si Si Si Si Si Si Si Si Si Si Si Si Si Si Si Si Si Si Si Si Si Si Si Si Si Si Si Si Si Si Si Si Si Si Si Si Si Si Si Si Si Si Si Si Si Si Si Si Si Si Si Si Si Si Si Si Si Si Si Si Si Si Si Si Si Si Si Si Si Si Si Si Si Si Si Si Si Si Si Si Si Si Si Si Si Si S", "lowest_form_A": [[5.83, -1.08, 0.0], [2.89, -0.89, 1.57], [2.89, -0.89, 24.29], [7.98, 2.88, 0.0], [5.04, 3.08, 1.57], [5.04, 3.08, 24.29], [10.14, 6.85, 0.0], [7.2, 7.05, 1.57], [7.2, 7.05, 24.29], [1.05, 0.14, 0.0], [3.85, -2.56, 0.0], [2.86, 1.69, 1.21], [5.04, 0.48, 1.99], [5.04, 0.48, 23.87], [2.86, 1.69, 24.65], [3.21, 4.11, 0.0], [6.0, 1.41, 0.0], [5.01, 5.66, 1.21], [7.2, 4.45, 1.99], [7.2, 4.45, 23.87], [5.01, 5.66, 24.65], [5.36, 8.08, 0.0], [8.16, 5.38, 0.0], [7.16, 9.62, 1.21], [9.35, 8.41, 1.99], [9.35, 8.41, 23.87], [7.16, 9.62, 24.65], [2.14, 3.31, 2.96], [4.3, -0.4, 4.34], [1.43, -0.13, 5.76], [5.73, 0.12, 7.17], [2.86, 0.39, 8.57], [5.02, -3.36, 9.97], [4.25, 0.94, 11.36], [1.34, 1.09, 12.93], [4.32, 0.88, 14.49], [5.07, -3.32, 15.91], [2.9, 0.4, 17.26], [5.76, 0.13, 18.7], [1.46, -0.13, 20.09], [4.32, -0.4, 21.52], [2.15, 3.31, 22.9], [4.3, 7.28, 2.96], [6.46, 3.57, 4.34], [3.58, 3.84, 5.77], [7.89, 4.09, 7.16], [5.02, 4.37, 8.58], [7.18, 0.65, 9.94], [6.46, 4.82, 11.37], [3.58, 5.03, 12.94], [6.5, 4.83, 14.48], [7.22, 0.65, 15.92], [5.05, 4.36, 17.27], [7.92, 4.1, 18.7], [3.61, 3.84, 20.09], [6.47, 3.57, 21.52], [4.3, 7.28, 22.9], [6.45, 11.25, 2.95], [8.61, 7.54, 4.34], [5.74, 7.8, 5.76], [10.04, 8.06, 7.16], [7.17, 8.32, 8.56], [9.35, 4.6, 9.96], [8.52, 8.78, 11.32], [5.75, 9.06, 12.93], [8.6, 8.81, 14.49], [9.38, 4.62, 15.9], [7.2, 8.33, 17.27], [10.07, 8.06, 18.7], [5.76, 7.8, 20.1], [8.63, 7.54, 21.52], [6.46, 11.25, 22.9], [5.06, -2.06, 2.45], [2.13, 0.74, 3.43], [4.31, 2.17, 3.87], [4.3, -2.95, 4.85], [1.44, 2.44, 5.28], [3.58, 1.27, 6.24], [3.58, -1.27, 6.72], [5.73, -2.44, 7.68], [2.86, 2.96, 8.15], [2.89, -2.18, 9.12], [5.01, -0.78, 9.6], [2.1, 2.06, 10.49], [2.19, -0.51, 10.93], [3.3, 2.58, 12.96], [4.18, -1.84, 14.16], [2.15, -0.47, 14.91], [2.14, 2.06, 15.36], [5.08, -0.76, 16.32], [2.88, -2.18, 16.79], [2.9, 2.95, 17.76], [5.76, -2.44, 18.19], [3.61, -1.27, 19.15], [3.6, 1.27, 19.62], [1.46, 2.44, 20.59], [4.32, -2.95, 21.01], [4.32, 2.17, 22.0], [2.14, 0.74, 22.43], [5.07, -2.06, 23.41], [7.21, 1.9, 2.45], [4.28, 4.71, 3.43], [6.46, 6.14, 3.87], [6.45, 1.01, 4.85], [3.59, 6.4, 5.28], [5.73, 5.23, 6.24], [5.74, 2.7, 6.71], [7.88, 1.52, 7.66], [5.02, 6.91, 8.11], [5.01, 1.79, 9.06], [7.19, 3.21, 9.51], [4.23, 6.02, 10.53], [4.31, 3.48, 10.94], [6.51, 2.22, 11.72], [8.3, 3.78, 12.89], [5.46, 6.56, 12.92], [6.54, 2.21, 14.13], [4.35, 3.48, 14.92], [4.31, 6.03, 15.33], [7.23, 3.22, 16.33], [5.05, 1.79, 16.78], [5.06, 6.91, 17.76], [7.92, 1.53, 18.19], [5.77, 2.7, 19.15], [5.76, 5.23, 19.62], [3.61, 6.41, 20.59], [6.47, 1.02, 21.01], [6.48, 6.14, 22.0], [4.29, 4.71, 22.43], [7.22, 1.9, 23.41], [9.37, 5.87, 2.45], [6.44, 8.68, 3.43], [8.62, 10.11, 3.86], [8.61, 4.98, 4.84], [5.75, 10.37, 5.27], [7.89, 9.2, 6.24], [7.89, 6.66, 6.7], [10.04, 5.49, 7.66], [7.19, 10.87, 8.1], [7.16, 5.75, 9.07], [9.34, 7.18, 9.49], [6.41, 10.0, 10.47], [6.44, 7.45, 10.95], [8.62, 6.23, 11.7], [10.53, 7.91, 12.57], [7.69, 10.49, 12.9], [8.69, 6.25, 14.14], [6.46, 7.45, 14.89], [6.46, 9.99, 15.36], [9.39, 7.19, 16.33], [7.2, 5.76, 16.78], [7.2, 10.88, 17.76], [10.07, 5.5, 18.19], [7.92, 6.66, 19.15], [7.91, 9.2, 19.62], [5.76, 10.38, 20.59], [8.62, 4.99, 21.02], [8.63, 10.11, 22.0], [6.45, 8.68, 22.43], [9.38, 5.87, 23.41], [5.25, -0.66, 12.77]], "top_of_the_easiest_route_A": [[5.83, -1.08, 0.0], [2.89, -0.89, 1.57], [2.89, -0.89, 24.29], [7.98, 2.88, 0.0], [5.04, 3.08, 1.57], [5.04, 3.08, 24.29], [10.14, 6.85, 0.0], [7.2, 7.05, 1.57], [7.2, 7.05, 24.29], [1.05, 0.14, 0.0], [3.85, -2.56, 0.0], [2.86, 1.69, 1.21], [5.04, 0.48, 1.99], [5.04, 0.48, 23.87], [2.86, 1.69, 24.65], [3.21, 4.11, 0.0], [6.0, 1.41, 0.0], [5.01, 5.66, 1.21], [7.2, 4.45, 1.99], [7.2, 4.45, 23.87], [5.01, 5.66, 24.65], [5.36, 8.08, 0.0], [8.16, 5.38, 0.0], [7.16, 9.62, 1.21], [9.35, 8.41, 1.99], [9.35, 8.41, 23.87], [7.16, 9.62, 24.65], [2.15, 3.32, 2.97], [4.32, -0.4, 4.35], [1.46, -0.12, 5.79], [5.76, 0.14, 7.18], [2.91, 0.43, 8.63], [5.07, -3.33, 9.99], [4.3, 0.92, 11.35], [1.44, 1.12, 12.88], [4.28, 0.87, 14.5], [5.01, -3.34, 15.83], [2.86, 0.38, 17.26], [5.72, 0.11, 18.69], [1.42, -0.14, 20.08], [4.3, -0.41, 21.51], [2.14, 3.31, 22.9], [4.3, 7.28, 2.96], [6.48, 3.58, 4.35], [3.62, 3.85, 5.78], [7.91, 4.11, 7.18], [5.07, 4.38, 8.62], [7.22, 0.66, 10.0], [6.52, 4.89, 11.44], [3.52, 5.07, 12.93], [6.37, 4.82, 14.5], [7.17, 0.63, 15.89], [5.0, 4.35, 17.29], [7.88, 4.09, 18.69], [3.58, 3.82, 20.09], [6.45, 3.56, 21.52], [4.29, 7.27, 22.9], [6.46, 11.25, 2.97], [8.63, 7.54, 4.36], [5.76, 7.81, 5.78], [10.07, 8.07, 7.19], [7.2, 8.35, 8.61], [9.44, 4.62, 9.94], [8.65, 8.83, 11.4], [5.66, 9.04, 12.92], [8.57, 8.81, 14.44], [9.33, 4.56, 15.88], [7.16, 8.31, 17.26], [10.03, 8.05, 18.66], [5.74, 7.8, 20.09], [8.61, 7.53, 21.51], [6.45, 11.24, 22.9], [5.07, -2.06, 2.45], [2.14, 0.74, 3.43], [4.33, 2.18, 3.87], [4.32, -2.94, 4.86], [1.46, 2.45, 5.28], [3.61, 1.27, 6.24], [3.61, -1.26, 6.72], [5.77, -2.43, 7.69], [2.93, 2.97, 8.06], [2.9, -2.18, 9.08], [5.09, -0.74, 9.52], [2.2, -0.55, 10.97], [4.38, -1.7, 11.72], [6.14, -0.12, 12.95], [3.43, 2.58, 12.96], [4.3, -1.67, 14.14], [2.13, -0.5, 14.92], [2.03, 2.04, 15.31], [5.03, -0.76, 16.35], [2.84, -2.21, 16.76], [2.85, 2.93, 17.74], [5.72, -2.46, 18.19], [3.57, -1.28, 19.14], [3.57, 1.26, 19.61], [1.43, 2.43, 20.58], [4.29, -2.96, 21.0], [4.31, 2.17, 21.99], [2.12, 0.74, 22.42], [5.06, -2.07, 23.4], [7.22, 1.91, 2.45], [4.3, 4.71, 3.43], [6.48, 6.15, 3.87], [6.47, 1.02, 4.85], [3.62, 6.42, 5.28], [5.77, 5.25, 6.26], [5.77, 2.71, 6.71], [7.91, 1.54, 7.69], [5.07, 6.93, 8.12], [5.07, 1.81, 9.08], [7.26, 3.26, 9.55], [4.31, 6.04, 10.51], [4.42, 3.54, 10.99], [6.56, 2.31, 11.74], [8.38, 3.97, 13.11], [5.48, 6.56, 12.96], [6.47, 2.27, 14.16], [4.31, 3.48, 14.95], [4.26, 6.02, 15.39], [7.18, 3.21, 16.35], [5.0, 1.77, 16.79], [5.03, 6.9, 17.76], [7.88, 1.51, 18.19], [5.73, 2.69, 19.16], [5.73, 5.22, 19.62], [3.59, 6.4, 20.58], [6.45, 1.01, 21.01], [6.46, 6.14, 21.99], [4.28, 4.7, 22.43], [7.21, 1.9, 23.41], [9.38, 5.88, 2.45], [6.45, 8.68, 3.43], [8.63, 10.11, 3.87], [8.62, 4.99, 4.86], [5.77, 10.39, 5.29], [7.91, 9.21, 6.26], [7.92, 6.68, 6.73], [10.07, 5.51, 7.66], [7.2, 10.91, 8.14], [7.24, 5.77, 9.15], [9.3, 7.2, 9.58], [6.46, 10.0, 10.52], [6.52, 7.46, 10.97], [8.55, 6.51, 12.66], [10.54, 7.78, 13.14], [7.62, 10.52, 12.92], [6.5, 7.41, 14.91], [6.4, 9.98, 15.36], [9.28, 7.14, 16.24], [7.18, 5.74, 16.73], [7.16, 10.89, 17.71], [10.03, 5.48, 18.17], [7.89, 6.65, 19.14], [7.88, 9.19, 19.61], [5.74, 10.37, 20.58], [8.6, 4.98, 21.01], [8.62, 10.1, 21.99], [6.44, 8.67, 22.43], [9.37, 5.87, 23.4], [2.07, 2.02, 10.55]]}, "run_times": ["search for forms and paths on the learned potential PET-MAD (161 atoms): 2,739 s on 16 vCPUs (AMD EPYC).", "r²SCAN relaxations of forms, paths and saddles in the DFT code, 66 runs (80 to 161 atoms): 111 to 2,231 s each on 8 vCPUs (AMD EPYC, Intel Xeon).", "search for forms and paths on the learned potential PET-MAD, 12 runs (80 to 161 atoms): 2 to 993 s each on 8 vCPUs (AMD EPYC, Intel Xeon).", "r²SCAN single point, with a search for lower electronic states, in the DFT code, 18 runs (161 to 432 atoms): 25 to 51 s each on one H100.", "PBEsol stresses of the perfect crystal, for its lattice, in the DFT code (3 atoms): 22 s on 16 vCPUs (AMD EPYC).", "PBEsol single point, with a search for lower electronic states, in the DFT code, 6 runs (161 to 432 atoms): 16 to 29 s each on one H100.", "RPBE stresses of the perfect crystal, for its lattice, in the DFT code (3 atoms): 25 s on 16 vCPUs (AMD EPYC).", "RPBE single point, with a search for lower electronic states, in the DFT code, 7 runs (161 to 432 atoms): 17 to 36 s each on one H100.", "r²SCAN single point, with a search for lower electronic states, in the DFT code (162 atoms): 24 s on one H200.", "PBEsol single point, with a search for lower electronic states, in the DFT code (162 atoms): 15 s on one H200.", "r²SCAN single point, with a search for lower electronic states, in the DFT code, 7 runs (80 to 81 atoms): 194 to 678 s each on 8 vCPUs (AMD EPYC, Intel Xeon).", "PBEsol single point, with a search for lower electronic states, in the DFT code, 4 runs (80 to 81 atoms): 75 to 192 s each on 8 vCPUs (AMD EPYC, Intel Xeon).", "RPBE single point, with a search for lower electronic states, in the DFT code, 4 runs (80 to 81 atoms): 96 to 318 s each on 8 vCPUs (AMD EPYC, Intel Xeon).", "r²SCAN relaxation (80 atoms): 57 s on 8 vCPUs (Intel Xeon).", "r²SCAN relaxation (431 atoms): 17 s on one H100."]}